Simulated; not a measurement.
{"material": "P4₂/mnm MnO₂(100) on I-42m Cu₂HgSiTe₄(110)", "family": "junctions of semiconductors and insulators", "design": {"substrate": "Cu2HgSiTe4", "film": "MnO2", "fit": 1}, "method": "One abrupt interface between two stoichiometric slabs in vacuum, at 0 K, with the film strained to the substrate. Indices are on the axes of each space group's standard setting. Each crystal was relaxed beforehand in r²SCAN+rVV10 in VASP. The learned potential PET-MAD ranked its faces and endings, and with D3 chose the arrangement, and but for magnetic metals and some other magnets set the film's thinning and inner displacements and each slab's far face, which DFT holds as they are. r²SCAN+rVV10 in our DFT code (PAW, 480 eV, dipole correction) relaxed up to 6 Å on each side of the interface, and the same atoms of each slab alone, for up to three pairs of endings. The values are those of the pair with the highest work of separation less the cost of its two cuts, which is the potential's less what the bare slabs gain in DFT. Band edges are those of the unstrained bulk crystals in HSE06, plus any spin–orbit shift from r²SCAN in VASP, lined up by the atoms' potentials in each slab's middle, and followed to the interface along any field there.", "check_against_measurements": {"summary": "The valence offsets were compared with published measurements on 103 pairs, whatever face was measured, and the conduction offsets on 40, many of them derived from measured gaps. They were 0.91 and 0.93 eV off (root mean square). Half of the valence offsets were within 0.38 eV, but 19 missed by over 1 eV, and the worst by 3.9 eV. Sorted afterwards, those with a face that is said to be made neutral by a partly filled plane, or with a warning of a field, did no better than predicting no change, and those with a gap of over 6 eV were about 1.2 eV off. The work and the dipole are unchecked. About a fifth of the library was added after this comparison: most of its magnets, ordered alloys and semimetals, every crystal of over 24 atoms, and those with Pr, Nd or a noble gas.", "properties": {"valence offset": {"bar": "missed, with a mean error in a change of 0.92 eV, against a bar of 0.35 and 1.76 for predicting no change", "least_change_taken_as_resolved": "0.95 eV"}, "conduction offset": {"bar": "missed, with a mean error in a change of 0.70 eV, against a bar of 0.35 and 1.42 for predicting no change", "least_change_taken_as_resolved": "0.95 eV"}}}, "known_limit": "Our DFT code often warns that a k-mesh, which is shifted off Γ, lacks the crystal's symmetry. For 107 bulk crystals with that warning, the HSE06 gaps were within 0.1 eV of VASP's. Its effect on the slabs is untested.", "warnings": ["Spin–orbit coupling may close or invert Cu₂HgSiTe₄'s gap, which these edges don't allow for, so they may be out by a few tenths of an eV.", "HSE06 can miss a magnet's gap by over 1 eV. It makes those of iron(III)'s and chromium(III)'s oxides too wide, and those of manganese(II)'s compounds too narrow.", "Nothing tests how far the two crystals would react in time, or whether this interface could be grown. Other faces, endings or oxygen contents can give very different values."], "caution": "Some of these results are doubtful; see the notes after them.", "substrate": {"formula": "Cu2HgSiTe4", "space_group": "I-42m", "lattice_lengths_A": [6.121, 6.121, 11.793], "face": "(110)", "cells_in_the_ending": 1, "outer_planes_before_relaxing": "CuTe, HgSiTe₂ at 2.2 Å (the cut goes through a plane of Cu₂Te₂, and leaves it partly filled, with CuTe)", "on_the_relaxed_bare_face": "each element's outermost atom lies at a depth of 0.0 Å for Te, 0.8 Å for Cu, 2.1 Å for Si and 2.8 Å for Hg", "hse06_gap_eV": 0.69, "r2scan_rvv10_gap_without_spin_orbit_coupling_eV": 0.3, "spin_orbit_coupling_included": true, "bare_ionisation_energy_eV": 5.24, "bare_electron_affinity_eV": 4.54}, "film": {"formula": "MnO2", "space_group": "P4_2/mnm", "lattice_lengths_A": [4.381, 4.381, 2.862], "face": "(100)", "cells_in_the_ending": 1, "outer_planes_before_relaxing": "O, Mn at 0.9 Å, O at 1.7 Å, O at 2.2 Å", "on_the_relaxed_bare_face": "each element's outermost atom lies at a depth of 0.0 Å for O and 0.9 Å for Mn", "space_group_note": "The group is that without the spins. The cell was relaxed in a magnetic order of lower symmetry.", "note": "The lattice lengths are the unstrained crystal's, and the bare levels the strained film's.", "hse06_gap_eV": 1.77, "r2scan_rvv10_gap_without_spin_orbit_coupling_eV": 0.38, "spin_orbit_coupling_included": false, "bare_ionisation_energy_eV": 8.48, "bare_electron_affinity_eV": 6.71}, "fit": "4 cells of MnO₂(100) on 1 of Cu₂HgSiTe₄(110), with [01-2] along [1-11], in 51.0 Å² and 168 atoms; the film is strained by +3.0% and −1.2% in the plane and −0.8% along its normal", "values": {"valence_offset_eV": -1.32, "conduction_offset_eV": -0.24, "work_of_separation_J_per_m2": 0.72, "shortest_distance_across_A": 1.83, "interface_dipole_eV": 1.92, "alignment": "staggered (type II), with the lower conduction edge in MnO₂ and the higher valence edge in Cu₂HgSiTe₄"}, "standard_errors": {"valence_offset_eV": 0.2, "conduction_offset_eV": 0.2, "interface_dipole_eV": 0.2}, "definitions": {"valence_offset_eV": "The film's valence edge less the substrate's.", "conduction_offset_eV": "The film's conduction edge less the substrate's.", "work_of_separation_J_per_m2": "The energy to part the interface into two relaxed slabs, with the film still strained.", "shortest_distance_across_A": "The shortest distance between an atom of the substrate and one of the film.", "interface_dipole_eV": "How far joining raises the film's levels against the substrate's, from where a common vacuum level puts them.", "standard_errors": "Rough allowances for tied endings, a field in a slab, charge in r²SCAN's bands or a semimetal's gap on the k-mesh. They aren't statistical, and leave out the method's own error."}, "search": ["the learned potential PET-MAD, with D3's dispersion, relaxed 32 placings, and has a work of separation of 0.46 J/m² for this one", "Cu₂HgSiTe₄ ends, before relaxing and in one cell of its face, in CuTe, HgSiTe₂ at 2.2 Å (the cut goes through a plane of Cu₂Te₂, and leaves it partly filled, with CuTe)", "MnO₂ ends, before relaxing and in one cell of its face, in O, Mn at 0.9 Å, O at 1.7 Å, O at 2.2 Å", "the potential has no spin, and was given Ge in place of Mn"], "other_endings": [], "bonding": "shortest distance across 1.83 Å (O–Cu, the film's atom first); contacts within 1.17 times their covalent radii and 0.7 Å of both atoms' shortest: O–Cu 2.0 per nm² at 1.83 Å, Mn–Te 2.0 per nm² at 2.92 Å", "magnetism": ["bulk MnO₂ is antiferromagnetic, with 2.7 µB on Mn, which came lowest from 7 collinear starts in VASP's r²SCAN before it was relaxed, by 5 meV for each magnetic atom; longer and non-collinear orders weren't tried, and the real crystal's may differ", "in our DFT code's spheres, which differ from VASP's, its magnetic atoms nearest the interface have 2.4 to 2.6 µB on Mn, against 2.4 µB on Mn at the bare face; inside the slab they have 2.4 µB on Mn", "MnO₂'s cells are counted as magnetic ones, and its slab's moments needn't cancel", "with spins started as in the bulk, the joined cell has 0.0 µB, and its parts 0.0"], "moments_of_the_structures_atoms_bohr_magnetons": [-0.0, -0.0, 0.0, -0.0, -0.0, -0.0, -0.0, -0.0, -0.0, -0.0, -0.0, -0.0, -0.0, -0.0, -0.0, -0.0, -0.0, -0.0, -0.0, -0.0, -0.0, -0.0, -0.0, -0.0, -0.0, -0.0, -0.0, -0.0, -0.0, -0.0, -0.0, -0.0, -0.0, -0.0, -0.0, 0.0, -0.0, -0.0, -0.0, -0.01, -0.0, -0.01, 0.0, -0.0, -0.01, -0.01, -0.14, -0.17, -0.0, -2.45, -0.01, 0.02, 2.38, 0.02, -0.02, -2.41, -0.02, 0.02, 2.41, 0.02, -0.02, -2.41, -0.02, 0.02, 2.41, 0.02, -0.02, -2.41, -0.02, 0.03, 2.42, 0.02, -0.03, -2.38, -0.01, 0.01, 2.41, 0.03, -0.0, -2.45, -0.01, 0.02, 2.38, 0.02, -0.02, -2.41, -0.02, 0.02, 2.41, 0.02, -0.02, -2.41, -0.02, 0.02, 2.41, 0.02, -0.02, -2.41, -0.02, 0.02, 2.42, 0.02, -0.04, -2.38, -0.02, 0.02, 2.47, 0.01, -0.0, -2.45, -0.01, 0.02, 2.38, 0.02, -0.02, -2.41, -0.02, 0.02, 2.41, 0.02, -0.02, -2.41, -0.02, 0.02, 2.41, 0.02, -0.02, -2.41, -0.02, 0.02, 2.41, 0.02, -0.03, -2.36, -0.01, 0.02, 2.64, -0.09, -0.0, -2.45, -0.01, 0.02, 2.38, 0.02, -0.02, -2.41, -0.02, 0.02, 2.41, 0.02, -0.02, -2.41, -0.02, 0.02, 2.41, 0.02, -0.02, -2.41, -0.02, 0.02, 2.41, 0.02, -0.03, -2.37, -0.02, 0.02, 2.65, -0.01], "structure": {"cell_A": [[7.315, 0.0, 0.0], [-2.192, 6.979, 0.0], [0.0, 0.0, 64.0]], "symbols": "Cu Te Hg Si Te Te Te Cu Cu Te Hg Si Te Te Te Cu Cu Te Hg Si Te Te Te Cu Cu Te Hg Si Te Te Te Cu Cu Te Hg Si Te Te Te Cu Cu Te Hg Si Te Te Te Cu O Mn O O Mn O O Mn O O Mn O O Mn O O Mn O O Mn O O Mn O O Mn O O Mn O O Mn O O Mn O O Mn O O Mn O O Mn O O Mn O O Mn O O Mn O O Mn O O Mn O O Mn O O Mn O O Mn O O Mn O O Mn O O Mn O O Mn O O Mn O O Mn O O Mn O O Mn O O Mn O O Mn O O Mn O O Mn O O Mn O O Mn O O Mn O O Mn O O Mn O", "substrate_atoms": 48, "positions_from_the_learned_potential_A": [[4.27, 0.5, 8.32], [6.48, 0.96, 7.47], [3.09, 3.5, 10.25], [7.29, 0.02, 9.59], [2.43, 0.74, 9.88], [5.5, 4.48, 9.43], [6.08, 0.94, 11.67], [6.08, 3.53, 11.76], [1.55, 6.95, 11.95], [1.23, 4.42, 12.1], [0.0, 0.0, 14.05], [2.56, 3.49, 14.05], [5.02, 4.14, 14.05], [2.68, 0.95, 14.05], [1.27, 4.43, 16.04], [3.66, 0.0, 16.22], [6.22, 3.49, 16.22], [6.03, 0.95, 16.4], [2.56, 3.49, 18.38], [0.0, 0.0, 18.38], [2.46, 0.65, 18.38], [5.24, 4.43, 18.38], [6.03, 0.95, 20.37], [6.22, 3.49, 20.55], [1.47, 6.98, 20.55], [1.27, 4.43, 20.73], [0.0, 0.0, 22.71], [2.56, 3.49, 22.71], [5.02, 4.14, 22.71], [2.68, 0.95, 22.71], [1.27, 4.43, 24.69], [3.66, 0.0, 24.88], [-1.1, 3.49, 24.88], [6.03, 0.95, 25.06], [2.56, 3.49, 27.04], [0.0, 0.0, 27.04], [2.46, 0.65, 27.04], [5.24, 4.43, 27.04], [6.0, 0.93, 29.0], [-1.0, 3.46, 29.14], [3.52, 0.07, 29.35], [1.34, 4.45, 29.38], [-1.66, 6.94, 30.89], [2.56, 3.51, 31.43], [5.05, 4.19, 31.23], [2.92, 1.01, 31.68], [1.56, 4.76, 33.31], [-0.85, 3.89, 33.15], [-0.5, 6.3, 56.53], [0.81, 0.61, 55.57], [2.64, 0.6, 54.79], [-2.07, 6.64, 54.18], [3.33, 1.55, 53.37], [1.64, 1.74, 52.53], [-0.64, 6.11, 52.03], [0.86, 0.68, 51.18], [2.55, 0.49, 50.32], [5.21, 6.59, 49.86], [3.33, 1.55, 49.0], [1.64, 1.75, 48.15], [-0.65, 6.11, 47.69], [0.86, 0.68, 46.83], [2.55, 0.49, 45.98], [5.21, 6.59, 45.51], [3.33, 1.55, 44.66], [1.64, 1.75, 43.8], [-0.65, 6.11, 43.34], [0.86, 0.68, 42.48], [2.55, 0.49, 41.63], [5.21, 6.59, 41.17], [3.33, 1.55, 40.31], [1.65, 1.75, 39.45], [-0.65, 6.1, 38.94], [0.87, 0.72, 38.13], [2.6, 0.52, 37.31], [-2.04, 6.72, 36.74], [3.3, 1.47, 35.94], [1.79, 1.78, 34.97], [1.88, 4.56, 56.53], [1.0, 5.84, 55.57], [2.82, 5.84, 54.79], [0.3, 4.9, 54.18], [3.52, 6.79, 53.37], [1.83, 6.98, 52.53], [1.74, 4.36, 52.03], [1.04, 5.91, 51.18], [2.74, 5.72, 50.32], [0.27, 4.85, 49.86], [3.51, 6.79, 49.0], [4.01, 0.0, 48.15], [1.73, 4.37, 47.69], [1.04, 5.91, 46.83], [2.74, 5.72, 45.98], [0.27, 4.85, 45.51], [3.51, 6.79, 44.66], [4.01, 0.0, 43.8], [1.73, 4.37, 43.34], [1.04, 5.91, 42.48], [2.74, 5.72, 41.63], [0.27, 4.85, 41.17], [3.51, 6.79, 40.31], [1.83, 6.97, 39.44], [1.71, 4.34, 38.92], [1.04, 5.91, 38.12], [2.75, 5.74, 37.26], [0.31, 4.99, 36.62], [3.49, 6.75, 35.95], [4.23, 0.24, 34.93], [6.64, 1.07, 56.53], [5.75, 2.35, 55.57], [0.26, 2.35, 54.79], [5.06, 1.41, 54.18], [0.96, 3.3, 53.37], [-0.73, 3.49, 52.53], [6.49, 0.87, 52.03], [5.8, 2.42, 51.18], [0.18, 2.23, 50.32], [5.02, 1.36, 49.86], [0.95, 3.3, 49.0], [-0.74, 3.49, 48.15], [6.48, 0.88, 47.69], [5.8, 2.42, 46.83], [0.18, 2.23, 45.98], [5.02, 1.36, 45.51], [0.95, 3.3, 44.66], [-0.74, 3.49, 43.8], [6.48, 0.88, 43.34], [5.8, 2.42, 42.48], [0.18, 2.23, 41.63], [5.02, 1.36, 41.17], [0.95, 3.3, 40.31], [-0.73, 3.49, 39.45], [6.5, 0.88, 38.96], [5.83, 2.43, 38.13], [0.24, 2.31, 37.26], [5.12, 1.46, 36.73], [0.97, 3.23, 35.8], [-0.79, 3.55, 35.05], [4.26, 2.81, 56.53], [3.37, 4.1, 55.57], [5.2, 4.09, 54.79], [2.68, 3.15, 54.18], [-1.42, 5.04, 53.37], [4.2, 5.23, 52.53], [4.11, 2.62, 52.03], [3.42, 4.17, 51.18], [5.11, 3.98, 50.32], [2.64, 3.1, 49.86], [-1.42, 5.04, 49.0], [4.2, 5.24, 48.15], [4.11, 2.62, 47.69], [3.42, 4.17, 46.83], [5.11, 3.98, 45.98], [2.64, 3.1, 45.51], [-1.42, 5.04, 44.66], [4.2, 5.24, 43.8], [4.11, 2.62, 43.34], [3.42, 4.17, 42.48], [5.11, 3.98, 41.63], [2.64, 3.1, 41.17], [-1.42, 5.04, 40.31], [4.19, 5.24, 39.45], [4.11, 2.61, 38.95], [3.42, 4.15, 38.13], [5.13, 4.03, 37.33], [2.77, 3.19, 36.65], [-1.49, 5.0, 36.0], [4.41, 5.49, 34.94]], "relaxed_positions_A": [[4.27, 0.5, 8.32], [6.48, 0.96, 7.47], [3.09, 3.5, 10.25], [7.29, 0.02, 9.59], [2.43, 0.74, 9.88], [5.5, 4.48, 9.43], [6.08, 0.94, 11.67], [6.08, 3.53, 11.76], [1.55, 6.95, 11.95], [1.23, 4.42, 12.1], [0.0, 0.0, 14.05], [2.56, 3.49, 14.05], [5.02, 4.14, 14.05], [2.68, 0.95, 14.05], [1.27, 4.43, 16.04], [3.66, 0.0, 16.22], [6.22, 3.49, 16.22], [6.03, 0.95, 16.4], [2.56, 3.49, 18.38], [0.0, 0.0, 18.38], [2.46, 0.65, 18.38], [5.24, 4.43, 18.38], [6.03, 0.95, 20.37], [6.22, 3.49, 20.55], [1.47, 6.98, 20.55], [1.27, 4.43, 20.73], [0.0, 0.0, 22.71], [2.56, 3.49, 22.71], [5.02, 4.14, 22.71], [2.68, 0.95, 22.71], [1.27, 4.43, 24.69], [3.66, 0.0, 24.88], [-1.1, 3.49, 24.88], [6.03, 0.95, 25.06], [2.56, 3.49, 27.04], [0.0, 0.0, 27.04], [2.46, 0.65, 27.04], [5.24, 4.43, 27.04], [5.98, 0.95, 28.99], [-0.99, 3.48, 29.14], [3.52, 0.06, 29.35], [1.36, 4.43, 29.43], [-1.75, 6.99, 30.89], [2.59, 3.48, 31.47], [5.08, 4.21, 31.23], [2.87, 0.95, 31.69], [1.61, 4.74, 33.39], [-0.86, 3.95, 33.23], [-0.5, 6.3, 56.46], [0.81, 0.61, 55.5], [2.64, 0.6, 54.72], [-2.07, 6.65, 54.11], [3.33, 1.56, 53.29], [1.64, 1.74, 52.45], [-0.64, 6.11, 51.95], [0.86, 0.68, 51.1], [2.55, 0.49, 50.25], [5.2, 6.59, 49.78], [3.33, 1.55, 48.93], [1.64, 1.75, 48.07], [-0.65, 6.11, 47.61], [0.86, 0.68, 46.76], [2.55, 0.49, 45.9], [5.2, 6.59, 45.44], [3.33, 1.55, 44.58], [1.64, 1.75, 43.73], [-0.65, 6.11, 43.26], [0.86, 0.68, 42.41], [2.55, 0.49, 41.56], [5.2, 6.59, 41.09], [3.33, 1.55, 40.24], [1.65, 1.75, 39.41], [-0.64, 6.1, 38.87], [0.86, 0.7, 38.06], [2.58, 0.53, 37.25], [-2.05, 6.71, 36.66], [3.3, 1.49, 35.93], [1.79, 1.82, 34.97], [1.88, 4.56, 56.46], [1.0, 5.85, 55.5], [2.82, 5.84, 54.72], [0.3, 4.9, 54.11], [3.52, 6.79, 53.29], [1.83, 6.98, 52.45], [1.74, 4.36, 51.95], [1.04, 5.92, 51.1], [2.74, 5.72, 50.25], [0.27, 4.85, 49.78], [3.51, 6.79, 48.93], [4.01, 0.01, 48.07], [1.73, 4.37, 47.61], [1.04, 5.92, 46.76], [2.74, 5.72, 45.9], [0.27, 4.85, 45.44], [3.51, 6.79, 44.58], [4.01, 0.01, 43.73], [1.73, 4.37, 43.26], [1.04, 5.92, 42.41], [2.74, 5.72, 41.56], [0.27, 4.85, 41.09], [3.51, 6.79, 40.24], [1.83, 6.98, 39.4], [1.72, 4.35, 38.87], [1.04, 5.9, 38.05], [2.76, 5.75, 37.23], [0.34, 4.95, 36.61], [3.49, 6.76, 35.94], [4.15, 0.16, 34.98], [6.63, 1.07, 56.46], [5.75, 2.36, 55.5], [0.26, 2.35, 54.72], [5.06, 1.41, 54.11], [0.96, 3.3, 53.29], [-0.73, 3.49, 52.45], [6.49, 0.87, 51.95], [5.8, 2.43, 51.1], [0.18, 2.23, 50.25], [5.02, 1.36, 49.78], [0.95, 3.3, 48.93], [-0.74, 3.49, 48.07], [6.48, 0.88, 47.61], [5.8, 2.43, 46.76], [0.18, 2.23, 45.9], [5.02, 1.36, 45.44], [0.95, 3.3, 44.58], [-0.74, 3.49, 43.73], [6.48, 0.88, 43.26], [5.8, 2.43, 42.41], [0.18, 2.23, 41.56], [5.02, 1.36, 41.09], [0.95, 3.3, 40.24], [-0.73, 3.5, 39.41], [6.49, 0.88, 38.88], [5.82, 2.43, 38.05], [0.22, 2.28, 37.24], [5.09, 1.46, 36.66], [1.0, 3.28, 35.84], [-0.75, 3.57, 35.02], [4.26, 2.81, 56.46], [3.37, 4.1, 55.5], [5.2, 4.09, 54.72], [2.68, 3.16, 54.11], [-1.42, 5.04, 53.29], [4.2, 5.23, 52.45], [4.11, 2.62, 51.95], [3.42, 4.17, 51.1], [5.11, 3.98, 50.25], [2.64, 3.1, 49.78], [-1.42, 5.04, 48.93], [4.2, 5.24, 48.07], [4.11, 2.62, 47.61], [3.42, 4.17, 46.76], [5.11, 3.98, 45.9], [2.64, 3.1, 45.44], [-1.42, 5.04, 44.58], [4.2, 5.24, 43.73], [4.11, 2.62, 43.26], [3.42, 4.17, 42.41], [5.11, 3.98, 41.56], [2.64, 3.1, 41.09], [-1.42, 5.04, 40.24], [4.2, 5.24, 39.41], [4.11, 2.61, 38.88], [3.42, 4.16, 38.07], [5.12, 4.02, 37.28], [2.72, 3.2, 36.63], [-1.48, 5.03, 35.96], [4.33, 5.43, 34.96]], "largest_force_eV_per_A": 0.083}, "notes_on_the_results": {"warnings": ["Cu₂HgSiTe₄'s bare levels, and so the dipole, are those of its partly filled plane, and may be far from a real surface's. So may the line-up, where the crystals hardly bond.", "In r²SCAN's narrower gaps the two crystals' bands overlap, so charge that passes between them may make the offsets too small."]}, "run_times": ["structure search with the learned potential PET-MAD and D3 (168 atoms): 346 s on 16 vCPUs (AMD EPYC).", "r²SCAN+rVV10 potentials and edges of a bulk crystal in our DFT code, 2 runs (6 to 8 atoms): 7 to 10 s each on 16 vCPUs (AMD EPYC).", "HSE06 band edges of a bulk crystal in our DFT code, 2 runs (6 to 8 atoms): 12 to 24 s each on 16 vCPUs (AMD EPYC).", "r²SCAN+rVV10 relaxation of a slab in our DFT code, 3 runs (48 to 168 atoms): 45 to 2,363 s each on 16 vCPUs (AMD EPYC).", "r²SCAN+rVV10 single point of a slab in our DFT code (168 atoms): 513 s on 60 vCPUs (AMD EPYC).", "r²SCAN+rVV10 single point of a slab in our DFT code, 2 runs (48 to 120 atoms): 54 to 183 s each on 16 vCPUs (AMD EPYC)."]}